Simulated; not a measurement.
{"series": "Ordered monolayers: R = 1H,1H,2H,2H-perfluorohexyl; bare monoclinic WO₃(001); 3.69 molecules per nm²", "what_changes": "the head", "about": "These values are gathered from the members' own records, and the series may have further members that aren't given here. A pair of members is compared in the methods that have both. The methods disagree on it if two put it in opposite orders, each by more than any stated margin, and it's otherwise too close to tell if one is within that margin. Signs are counted likewise. A percentage is null where the mean size is within the margin. Agreement between methods doesn't show that they're right.", "quantities": [{"quantity": "the energy of the equation, per molecule, in eV", "methods_and_checks": ["Plane-wave PAW DFT in VASP 6.6.1, at 0 K with no vibrations. rev-vdW-DF2 relaxed the structures, and r²SCAN+rVV10, optB88-vdW and BEEF-vdW are single points on those. These calculations missed our marks against measured monolayers, as their changes of work function are off by 69 to 87%, mostly too negative, and their energies are unchecked. A second, harder search of 55 random layers found a packing over 0.1 eV lower for 3 of them, by up to 0.3 eV (16%). It moved their changes of work function, which depend strongly on the packing, by about 0.14 eV (12%) on average, and by up to 1.6 eV."], "members": [{"member": "R–COOH → RCOO* + H*", "note": "Protons moved as it relaxed. In each cell the molecules have given none to the face, where by the equation they give 2. The values are of the relaxed structure.", "rev-vdW-DF2": -1.76, "r²SCAN+rVV10": -1.95, "optB88-vdW": -2.16, "BEEF-vdW": -1.41}, {"member": "R–PO(OH)₂ → RPO₃H* + H*", "note": "Protons moved as it relaxed. In each cell the molecules have given none to the face, where by the equation they give 2. The values are of the relaxed structure.", "rev-vdW-DF2": -2.4, "r²SCAN+rVV10": -2.6, "optB88-vdW": -2.8, "BEEF-vdW": -1.91}, {"member": "R–SH → RS* + H*", "note": "Protons moved as it relaxed. In each cell the molecules have given none to the face, where by the equation they give 2. The values are of the relaxed structure.", "rev-vdW-DF2": -1.37, "r²SCAN+rVV10": -1.5, "optB88-vdW": -1.73, "BEEF-vdW": -1.09}], "agreement": {"margin": 0.1, "all methods": {"on_each_member's_sign": {"agree": 3, "disagree": 0}, "on_each_pair's_order": {"agree": 3, "disagree": 0}}, "r²SCAN+rVV10 against rev-vdW-DF2": {"on_each_member's_sign": {"agree": 3, "disagree": 0}, "on_each_pair's_order": {"agree": 3, "disagree": 0}, "mean_difference": -0.173, "mean_absolute_difference_as_percent_of_the_mean_size": 9.4, "mean_absolute_difference_in_changes_between_members_as_percent_of_their_mean_size": 6.8}, "optB88-vdW against rev-vdW-DF2": {"on_each_member's_sign": {"agree": 3, "disagree": 0}, "on_each_pair's_order": {"agree": 3, "disagree": 0}, "mean_difference": -0.387, "mean_absolute_difference_as_percent_of_the_mean_size": 21.0, "mean_absolute_difference_in_changes_between_members_as_percent_of_their_mean_size": 3.9}, "BEEF-vdW against rev-vdW-DF2": {"on_each_member's_sign": {"agree": 3, "disagree": 0}, "on_each_pair's_order": {"agree": 3, "disagree": 0}, "mean_difference": 0.373, "mean_absolute_difference_as_percent_of_the_mean_size": 20.3, "mean_absolute_difference_in_changes_between_members_as_percent_of_their_mean_size": 20.4}}}, {"quantity": "the change of work function, in eV", "methods_and_checks": ["Plane-wave PAW DFT in VASP 6.6.1, at 0 K with no vibrations. rev-vdW-DF2 relaxed the structures, and r²SCAN+rVV10, optB88-vdW and BEEF-vdW are single points on those. These calculations missed our marks against measured monolayers, as their changes of work function are off by 69 to 87%, mostly too negative, and their energies are unchecked. A second, harder search of 55 random layers found a packing over 0.1 eV lower for 3 of them, by up to 0.3 eV (16%). It moved their changes of work function, which depend strongly on the packing, by about 0.14 eV (12%) on average, and by up to 1.6 eV."], "members": [{"member": "R–COOH → RCOO* + H*", "note": "Protons moved as it relaxed. In each cell the molecules have given none to the face, where by the equation they give 2. The values are of the relaxed structure.", "rev-vdW-DF2": -0.65, "r²SCAN+rVV10": -0.67, "optB88-vdW": -0.65, "BEEF-vdW": -0.62}, {"member": "R–PO(OH)₂ → RPO₃H* + H*", "note": "Protons moved as it relaxed. In each cell the molecules have given none to the face, where by the equation they give 2. The values are of the relaxed structure.", "rev-vdW-DF2": -0.31, "r²SCAN+rVV10": -0.31, "optB88-vdW": -0.31, "BEEF-vdW": -0.29}, {"member": "R–SH → RS* + H*", "note": "Protons moved as it relaxed. In each cell the molecules have given none to the face, where by the equation they give 2. The values are of the relaxed structure.", "rev-vdW-DF2": -0.58, "r²SCAN+rVV10": -0.58, "optB88-vdW": -0.57, "BEEF-vdW": -0.53}], "agreement": {"margin": 0.3, "all methods": {"on_each_member's_sign": {"agree": 2, "disagree": 0, "too_close_to_tell": 1}, "on_each_pair's_order": {"agree": 1, "disagree": 0, "too_close_to_tell": 2}}, "r²SCAN+rVV10 against rev-vdW-DF2": {"on_each_member's_sign": {"agree": 3, "disagree": 0}, "on_each_pair's_order": {"agree": 1, "disagree": 0, "too_close_to_tell": 2}, "mean_difference": -0.00667, "mean_absolute_difference_as_percent_of_the_mean_size": 1.3, "mean_absolute_difference_in_changes_between_members_as_percent_of_their_mean_size": null}, "optB88-vdW against rev-vdW-DF2": {"on_each_member's_sign": {"agree": 3, "disagree": 0}, "on_each_pair's_order": {"agree": 1, "disagree": 0, "too_close_to_tell": 2}, "mean_difference": 0.00333, "mean_absolute_difference_as_percent_of_the_mean_size": 0.6, "mean_absolute_difference_in_changes_between_members_as_percent_of_their_mean_size": null}, "BEEF-vdW against rev-vdW-DF2": {"on_each_member's_sign": {"agree": 2, "disagree": 0, "too_close_to_tell": 1}, "on_each_pair's_order": {"agree": 1, "disagree": 0, "too_close_to_tell": 2}, "mean_difference": 0.0333, "mean_absolute_difference_as_percent_of_the_mean_size": 6.5, "mean_absolute_difference_in_changes_between_members_as_percent_of_their_mean_size": null}}}]}